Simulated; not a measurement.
{"series": "Ordered monolayers: R–PO(OH)₂ → RPO₃H* + H*; bare monoclinic ZrO₂(-111); 2.25 molecules per nm²", "what_changes": "the tail", "about": "These values are gathered from the members' own records, and the series may have further members that aren't given here. A pair of members is compared in the methods that have both. The methods disagree on it if two put it in opposite orders, each by more than any stated margin, and it's otherwise too close to tell if one is within that margin. Signs are counted likewise. A percentage is null where the mean size is within the margin. Agreement between methods doesn't show that they're right.", "quantities": [{"quantity": "the energy of the equation, per molecule, in eV", "methods_and_checks": ["Plane-wave PAW DFT in VASP 6.6.1, at 0 K with no vibrations. rev-vdW-DF2 relaxed the structures, and r²SCAN+rVV10, optB88-vdW and BEEF-vdW are single points on those. These calculations missed our marks against measured monolayers, as their changes of work function are off by 69 to 87%, mostly too negative, and their energies are unchecked. A second, harder search of 55 random layers found a packing over 0.1 eV lower for 3 of them, by up to 0.3 eV (16%). It moved their changes of work function, which depend strongly on the packing, by about 0.14 eV (12%) on average, and by up to 1.6 eV."], "members": [{"member": "R = ethyl", "note": "Protons moved as it relaxed. In each cell the molecules have given 2 to the face, where by the equation they give 1. The values are of the relaxed structure.", "rev-vdW-DF2": -3.52, "r²SCAN+rVV10": -3.94, "optB88-vdW": -3.69, "BEEF-vdW": -2.89}, {"member": "R = butyl", "note": "Protons moved as it relaxed. In each cell the molecules have given 2 to the face, where by the equation they give 1. The values are of the relaxed structure.", "rev-vdW-DF2": -3.75, "r²SCAN+rVV10": -4.18, "optB88-vdW": -4.01, "BEEF-vdW": -3.07}, {"member": "R = 1H,1H,2H,2H-perfluorohexyl", "note": "Protons moved as it relaxed. In each cell the molecules have given 2 to the face, where by the equation they give 1. The values are of the relaxed structure.", "rev-vdW-DF2": -3.82, "r²SCAN+rVV10": -4.31, "optB88-vdW": -4.16, "BEEF-vdW": -3.27}, {"member": "R = pentafluorophenyl", "note": "Protons moved as it relaxed. In each cell the molecules have given 2 to the face, where by the equation they give 1. The values are of the relaxed structure.", "rev-vdW-DF2": -3.7, "r²SCAN+rVV10": -4.14, "optB88-vdW": -3.92, "BEEF-vdW": -3.12}, {"member": "R = phenyl", "note": "Protons moved as it relaxed. In each cell the molecules have given 2 to the face, where by the equation they give 1. The values are of the relaxed structure.", "rev-vdW-DF2": -3.57, "r²SCAN+rVV10": -4.0, "optB88-vdW": -3.76, "BEEF-vdW": -2.96}, {"member": "R = benzyl", "note": "Protons moved as it relaxed. In each cell the molecules have given 2 to the face, where by the equation they give 1. The values are of the relaxed structure.", "rev-vdW-DF2": -3.83, "r²SCAN+rVV10": -4.28, "optB88-vdW": -4.13, "BEEF-vdW": -3.09}, {"member": "R = octyl", "note": "Protons moved as it relaxed. In each cell the molecules have given 2 to the face, where by the equation they give 1. The values are of the relaxed structure.", "rev-vdW-DF2": -3.83, "r²SCAN+rVV10": -4.24, "optB88-vdW": -4.17, "BEEF-vdW": -3.22}, {"member": "R = 1H,1H,2H,2H-perfluorodecyl", "note": "Protons moved as it relaxed. In each cell the molecules have given 2 to the face, where by the equation they give 1. The values are of the relaxed structure.", "rev-vdW-DF2": -4.02, "r²SCAN+rVV10": -4.56, "optB88-vdW": -4.58, "BEEF-vdW": -3.61}, {"member": "R = 11-aminoundecyl", "note": "Protons moved as it relaxed. In each cell the molecules have given 2 to the face, where by the equation they give 1. The values are of the relaxed structure.", "rev-vdW-DF2": -4.17, "r²SCAN+rVV10": -4.6, "optB88-vdW": -4.64, "BEEF-vdW": -3.48}, {"member": "R = 11-hydroxyundecyl", "note": "Protons moved as it relaxed. In each cell the molecules have given 2 to the face, where by the equation they give 1. The values are of the relaxed structure.", "rev-vdW-DF2": -4.13, "r²SCAN+rVV10": -4.57, "optB88-vdW": -4.6, "BEEF-vdW": -3.43}, {"member": "R = undec-10-enyl", "note": "Protons moved as it relaxed. In each cell the molecules have given 2 to the face, where by the equation they give 1. The values are of the relaxed structure.", "rev-vdW-DF2": -4.08, "r²SCAN+rVV10": -4.52, "optB88-vdW": -4.51, "BEEF-vdW": -3.38}, {"member": "R = undecyl", "note": "Protons moved as it relaxed. In each cell the molecules have given 2 to the face, where by the equation they give 1. The values are of the relaxed structure.", "rev-vdW-DF2": -4.09, "r²SCAN+rVV10": -4.52, "optB88-vdW": -4.53, "BEEF-vdW": -3.4}, {"member": "R = 12,12,12-trifluorododecyl", "note": "Protons moved as it relaxed. In each cell the molecules have given 2 to the face, where by the equation they give 1. The values are of the relaxed structure.", "rev-vdW-DF2": -4.19, "r²SCAN+rVV10": -4.63, "optB88-vdW": -4.68, "BEEF-vdW": -3.55}, {"member": "R = biphenyl-4-yl", "note": "Protons moved as it relaxed. In each cell the molecules have given 2 to the face, where by the equation they give 1. The values are of the relaxed structure.", "rev-vdW-DF2": -3.64, "r²SCAN+rVV10": -4.08, "optB88-vdW": -3.87, "BEEF-vdW": -3.05}, {"member": "R = dodecyl", "note": "Protons moved as it relaxed. In each cell the molecules have given 2 to the face, where by the equation they give 1. The values are of the relaxed structure.", "rev-vdW-DF2": -4.15, "r²SCAN+rVV10": -4.57, "optB88-vdW": -4.63, "BEEF-vdW": -3.47}, {"member": "R = octadecyl", "note": "Protons moved as it relaxed. In each cell the molecules have given 2 to the face, where by the equation they give 1. The values are of the relaxed structure.", "rev-vdW-DF2": -4.7, "r²SCAN+rVV10": -5.12, "optB88-vdW": -5.39, "BEEF-vdW": -3.9}], "agreement": {"margin": 0.1, "all methods": {"on_each_member's_sign": {"agree": 16, "disagree": 0}, "on_each_pair's_order": {"agree": 86, "disagree": 3, "too_close_to_tell": 31}}, "r²SCAN+rVV10 against rev-vdW-DF2": {"on_each_member's_sign": {"agree": 16, "disagree": 0}, "on_each_pair's_order": {"agree": 88, "disagree": 0, "too_close_to_tell": 32}, "mean_difference": -0.442, "mean_absolute_difference_as_percent_of_the_mean_size": 11.2, "mean_absolute_difference_in_changes_between_members_as_percent_of_their_mean_size": 8.7}, "optB88-vdW against rev-vdW-DF2": {"on_each_member's_sign": {"agree": 16, "disagree": 0}, "on_each_pair's_order": {"agree": 90, "disagree": 0, "too_close_to_tell": 30}, "mean_difference": -0.38, "mean_absolute_difference_as_percent_of_the_mean_size": 9.6, "mean_absolute_difference_in_changes_between_members_as_percent_of_their_mean_size": 50.6}, "BEEF-vdW against rev-vdW-DF2": {"on_each_member's_sign": {"agree": 16, "disagree": 0}, "on_each_pair's_order": {"agree": 86, "disagree": 3, "too_close_to_tell": 31}, "mean_difference": 0.644, "mean_absolute_difference_as_percent_of_the_mean_size": 16.3, "mean_absolute_difference_in_changes_between_members_as_percent_of_their_mean_size": 29.0}}}, {"quantity": "the change of work function, in eV", "methods_and_checks": ["Plane-wave PAW DFT in VASP 6.6.1, at 0 K with no vibrations. rev-vdW-DF2 relaxed the structures, and r²SCAN+rVV10, optB88-vdW and BEEF-vdW are single points on those. These calculations missed our marks against measured monolayers, as their changes of work function are off by 69 to 87%, mostly too negative, and their energies are unchecked. A second, harder search of 55 random layers found a packing over 0.1 eV lower for 3 of them, by up to 0.3 eV (16%). It moved their changes of work function, which depend strongly on the packing, by about 0.14 eV (12%) on average, and by up to 1.6 eV."], "members": [{"member": "R = ethyl", "note": "Protons moved as it relaxed. In each cell the molecules have given 2 to the face, where by the equation they give 1. The values are of the relaxed structure.", "rev-vdW-DF2": -1.21, "r²SCAN+rVV10": -1.15, "optB88-vdW": -1.2, "BEEF-vdW": -1.08}, {"member": "R = butyl", "note": "Protons moved as it relaxed. In each cell the molecules have given 2 to the face, where by the equation they give 1. The values are of the relaxed structure.", "rev-vdW-DF2": -1.04, "r²SCAN+rVV10": -0.98, "optB88-vdW": -1.03, "BEEF-vdW": -0.93}, {"member": "R = 1H,1H,2H,2H-perfluorohexyl", "note": "Protons moved as it relaxed. In each cell the molecules have given 2 to the face, where by the equation they give 1. The values are of the relaxed structure.", "rev-vdW-DF2": 0.18, "r²SCAN+rVV10": 0.25, "optB88-vdW": 0.19, "BEEF-vdW": 0.29}, {"member": "R = pentafluorophenyl", "note": "Protons moved as it relaxed. In each cell the molecules have given 2 to the face, where by the equation they give 1. The values are of the relaxed structure.", "rev-vdW-DF2": 0.14, "r²SCAN+rVV10": 0.18, "optB88-vdW": 0.16, "BEEF-vdW": 0.28}, {"member": "R = phenyl", "note": "Protons moved as it relaxed. In each cell the molecules have given 2 to the face, where by the equation they give 1. The values are of the relaxed structure.", "rev-vdW-DF2": -1.23, "r²SCAN+rVV10": -1.17, "optB88-vdW": -1.22, "BEEF-vdW": -1.11}, {"member": "R = benzyl", "note": "Protons moved as it relaxed. In each cell the molecules have given 2 to the face, where by the equation they give 1. The values are of the relaxed structure.", "rev-vdW-DF2": -0.68, "r²SCAN+rVV10": -0.61, "optB88-vdW": -0.67, "BEEF-vdW": -0.58}, {"member": "R = octyl", "note": "Protons moved as it relaxed. In each cell the molecules have given 2 to the face, where by the equation they give 1. The values are of the relaxed structure.", "rev-vdW-DF2": -1.1, "r²SCAN+rVV10": -1.04, "optB88-vdW": -1.09, "BEEF-vdW": -0.99}, {"member": "R = 1H,1H,2H,2H-perfluorodecyl", "note": "Protons moved as it relaxed. In each cell the molecules have given 2 to the face, where by the equation they give 1. The values are of the relaxed structure.", "rev-vdW-DF2": 0.17, "r²SCAN+rVV10": 0.24, "optB88-vdW": 0.19, "BEEF-vdW": 0.29}, {"member": "R = 11-aminoundecyl", "note": "Protons moved as it relaxed. In each cell the molecules have given 2 to the face, where by the equation they give 1. The values are of the relaxed structure.", "rev-vdW-DF2": -1.48, "r²SCAN+rVV10": -1.44, "optB88-vdW": -1.47, "BEEF-vdW": -1.36}, {"member": "R = 11-hydroxyundecyl", "note": "Protons moved as it relaxed. In each cell the molecules have given 2 to the face, where by the equation they give 1. The values are of the relaxed structure.", "rev-vdW-DF2": -0.4, "r²SCAN+rVV10": -0.33, "optB88-vdW": -0.39, "BEEF-vdW": -0.3}, {"member": "R = undec-10-enyl", "note": "Protons moved as it relaxed. In each cell the molecules have given 2 to the face, where by the equation they give 1. The values are of the relaxed structure.", "rev-vdW-DF2": -0.89, "r²SCAN+rVV10": -0.83, "optB88-vdW": -0.88, "BEEF-vdW": -0.78}, {"member": "R = undecyl", "note": "Protons moved as it relaxed. In each cell the molecules have given 2 to the face, where by the equation they give 1. The values are of the relaxed structure.", "rev-vdW-DF2": -1.08, "r²SCAN+rVV10": -1.03, "optB88-vdW": -1.07, "BEEF-vdW": -0.97}, {"member": "R = 12,12,12-trifluorododecyl", "note": "Protons moved as it relaxed. In each cell the molecules have given 2 to the face, where by the equation they give 1. The values are of the relaxed structure.", "rev-vdW-DF2": -0.02, "r²SCAN+rVV10": 0.05, "optB88-vdW": 0.0, "BEEF-vdW": 0.1}, {"member": "R = biphenyl-4-yl", "note": "Protons moved as it relaxed. In each cell the molecules have given 2 to the face, where by the equation they give 1. The values are of the relaxed structure.", "rev-vdW-DF2": -1.28, "r²SCAN+rVV10": -1.23, "optB88-vdW": -1.28, "BEEF-vdW": -1.16}, {"member": "R = dodecyl", "note": "Protons moved as it relaxed. In each cell the molecules have given 2 to the face, where by the equation they give 1. The values are of the relaxed structure.", "rev-vdW-DF2": -1.05, "r²SCAN+rVV10": -0.99, "optB88-vdW": -1.04, "BEEF-vdW": -0.94}, {"member": "R = octadecyl", "note": "Protons moved as it relaxed. In each cell the molecules have given 2 to the face, where by the equation they give 1. The values are of the relaxed structure.", "rev-vdW-DF2": -1.08, "r²SCAN+rVV10": -1.02, "optB88-vdW": -1.06, "BEEF-vdW": -0.97}], "agreement": {"margin": 0.3, "all methods": {"on_each_member's_sign": {"agree": 11, "disagree": 0, "too_close_to_tell": 5}, "on_each_pair's_order": {"agree": 75, "disagree": 0, "too_close_to_tell": 45}}, "r²SCAN+rVV10 against rev-vdW-DF2": {"on_each_member's_sign": {"agree": 12, "disagree": 0, "too_close_to_tell": 4}, "on_each_pair's_order": {"agree": 76, "disagree": 0, "too_close_to_tell": 44}, "mean_difference": 0.0594, "mean_absolute_difference_as_percent_of_the_mean_size": 7.3, "mean_absolute_difference_in_changes_between_members_as_percent_of_their_mean_size": 1.7}, "optB88-vdW against rev-vdW-DF2": {"on_each_member's_sign": {"agree": 12, "disagree": 0, "too_close_to_tell": 4}, "on_each_pair's_order": {"agree": 76, "disagree": 0, "too_close_to_tell": 44}, "mean_difference": 0.0119, "mean_absolute_difference_as_percent_of_the_mean_size": 1.5, "mean_absolute_difference_in_changes_between_members_as_percent_of_their_mean_size": 0.8}, "BEEF-vdW against rev-vdW-DF2": {"on_each_member's_sign": {"agree": 11, "disagree": 0, "too_close_to_tell": 5}, "on_each_pair's_order": {"agree": 75, "disagree": 0, "too_close_to_tell": 45}, "mean_difference": 0.115, "mean_absolute_difference_as_percent_of_the_mean_size": 14.1, "mean_absolute_difference_in_changes_between_members_as_percent_of_their_mean_size": 1.7}}}]}